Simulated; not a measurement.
{"series": "Cu clusters on bare α-MoO₃(010)", "what_changes": "the number of atoms", "about": "These values are gathered from the members' own records, and the series may have further members that aren't given here. A pair of members is compared in the methods that have both. The methods disagree on it if two put it in opposite orders, each by more than any stated margin, and it's otherwise too close to tell if one is within that margin. Signs are counted likewise. A percentage is null where the mean size is within the margin. Agreement between methods doesn't show that they're right.", "quantities": [{"quantity": "binding of the last atom, against a lone adatom, in eV", "methods_and_checks": ["Slab DFT in our DFT code, on the lowest flat and heaped clusters that a search with learned potentials and DFT found. Each semilocal method relaxed those, and any hybrid's or VASP's values are single points. A positive binding is a gain. One that breaks or much stretches a bond of the slab counts as reacted, and is used only where no other was found, or where most clusters react. A cluster is heaped if an atom sits on top of others, or stands over 1.2 Å above one and clearly further from the slab, so an upright one counts. Any other is called flat, and can be tilted, puckered or even three-dimensional. Either may be a saddle. This method missed our own marks against measurements. In r²SCAN+rVV10, dimers' binding on metals had a median error of 47% (0.09 eV; always guessing the measured median gives 34%), too strong in 6 of 14, with the right sign in 10 of 11 changes over 0.1 eV. Lone atoms' binding, nearly all on metals, had a median error of 26% (0.53 eV; always guessing the measured median gives 15%), too strong in 21 of 26, with the right sign in 48 of 62 changes over 0.1 eV. Whether the flat cluster of six is the lower gave the observed wetting in 50 of 59 pairs, and wrongly said 'wets' in 9 and 'does not wet' in 0, while guessing that metals alone are wetted gets 50. No nitride, silica or passivated face was among these. The search can miss a form's lowest cluster, and the slab, its mesh or a sheet's cell can be too small. A search of twice the effort from another seed, on 25 random pairs whose surface mostly stays intact, ended over 0.1 eV lower for 8 of 129 structures and as much higher for 1 (by at most 1.2 eV, or 11% of that one's binding against free atoms). It found 6 forms that the first hadn't, and missed 3. With a denser mesh (and a metal one layer thicker) or a wider sheet, the binding per atom of 12 clusters of four against free atoms moved by at most 0.09 eV (2%). Heaped less flat moved by at most 0.11 eV (10% of its mean size), but for one case whose new search missed the lowest heap, by 2.0 eV."], "members": [{"member": "2 atoms", "note": "Its own record lists doubts.", "r²SCAN+rVV10": 0.24, "PBEsol": 0.27, "rev-vdW-DF2": 0.14, "HSE06+D3(BJ)": 0.13}, {"member": "3 atoms", "note": "Its own record lists doubts.", "r²SCAN+rVV10": -0.14, "PBEsol": -0.4, "rev-vdW-DF2": -0.45}, {"member": "4 atoms", "note": "Its own record lists doubts.", "r²SCAN+rVV10": 0.37, "PBEsol": 0.62, "rev-vdW-DF2": 0.6}], "agreement": {"margin": 0.05, "all methods": {"on_each_member's_sign": {"agree": 3, "disagree": 0}, "on_each_pair's_order": {"agree": 3, "disagree": 0}}, "PBEsol against r²SCAN+rVV10": {"on_each_member's_sign": {"agree": 3, "disagree": 0}, "on_each_pair's_order": {"agree": 3, "disagree": 0}, "mean_difference": 0.00667, "mean_absolute_difference_as_percent_of_the_mean_size": 72.0, "mean_absolute_difference_in_changes_between_members_as_percent_of_their_mean_size": 100.0}, "rev-vdW-DF2 against r²SCAN+rVV10": {"on_each_member's_sign": {"agree": 3, "disagree": 0}, "on_each_pair's_order": {"agree": 3, "disagree": 0}, "mean_difference": -0.06, "mean_absolute_difference_as_percent_of_the_mean_size": 85.3, "mean_absolute_difference_in_changes_between_members_as_percent_of_their_mean_size": 105.9}}}, {"quantity": "energy per atom over the bulk metal, in eV", "methods_and_checks": ["Slab DFT in our DFT code, on the lowest flat and heaped clusters that a search with learned potentials and DFT found. Each semilocal method relaxed those, and any hybrid's or VASP's values are single points. A positive binding is a gain. One that breaks or much stretches a bond of the slab counts as reacted, and is used only where no other was found, or where most clusters react. A cluster is heaped if an atom sits on top of others, or stands over 1.2 Å above one and clearly further from the slab, so an upright one counts. Any other is called flat, and can be tilted, puckered or even three-dimensional. Either may be a saddle. This method missed our own marks against measurements. In r²SCAN+rVV10, dimers' binding on metals had a median error of 47% (0.09 eV; always guessing the measured median gives 34%), too strong in 6 of 14, with the right sign in 10 of 11 changes over 0.1 eV. Lone atoms' binding, nearly all on metals, had a median error of 26% (0.53 eV; always guessing the measured median gives 15%), too strong in 21 of 26, with the right sign in 48 of 62 changes over 0.1 eV. Whether the flat cluster of six is the lower gave the observed wetting in 50 of 59 pairs, and wrongly said 'wets' in 9 and 'does not wet' in 0, while guessing that metals alone are wetted gets 50. No nitride, silica or passivated face was among these. The search can miss a form's lowest cluster, and the slab, its mesh or a sheet's cell can be too small. A search of twice the effort from another seed, on 25 random pairs whose surface mostly stays intact, ended over 0.1 eV lower for 8 of 129 structures and as much higher for 1 (by at most 1.2 eV, or 11% of that one's binding against free atoms). It found 6 forms that the first hadn't, and missed 3. With a denser mesh (and a metal one layer thicker) or a wider sheet, the binding per atom of 12 clusters of four against free atoms moved by at most 0.09 eV (2%). Heaped less flat moved by at most 0.11 eV (10% of its mean size), but for one case whose new search missed the lowest heap, by 2.0 eV."], "members": [{"member": "2 atoms", "note": "Its own record lists doubts.", "r²SCAN+rVV10": 0.98, "PBEsol": 0.94, "rev-vdW-DF2": 0.81}, {"member": "3 atoms", "note": "Its own record lists doubts.", "r²SCAN+rVV10": 1.07, "PBEsol": 1.12, "rev-vdW-DF2": 0.99}, {"member": "4 atoms", "note": "Its own record lists doubts.", "r²SCAN+rVV10": 0.99, "PBEsol": 0.95, "rev-vdW-DF2": 0.81}, {"member": "5 atoms", "note": "Its own record lists doubts.", "r²SCAN+rVV10": 1.1, "PBEsol": 1.06, "rev-vdW-DF2": 0.97}, {"member": "6 atoms", "note": "Its own record lists doubts.", "r²SCAN+rVV10": 1.0, "PBEsol": 0.99, "rev-vdW-DF2": 0.87}], "agreement": {"margin": 0.04, "all methods": {"on_each_member's_sign": {"agree": 5, "disagree": 0}, "on_each_pair's_order": {"agree": 6, "disagree": 0, "too_close_to_tell": 4}}, "PBEsol against r²SCAN+rVV10": {"on_each_member's_sign": {"agree": 5, "disagree": 0}, "on_each_pair's_order": {"agree": 6, "disagree": 0, "too_close_to_tell": 4}, "mean_difference": -0.016, "mean_absolute_difference_as_percent_of_the_mean_size": 3.5, "mean_absolute_difference_in_changes_between_members_as_percent_of_their_mean_size": 65.6}, "rev-vdW-DF2 against r²SCAN+rVV10": {"on_each_member's_sign": {"agree": 5, "disagree": 0}, "on_each_pair's_order": {"agree": 6, "disagree": 0, "too_close_to_tell": 4}, "mean_difference": -0.138, "mean_absolute_difference_as_percent_of_the_mean_size": 13.4, "mean_absolute_difference_in_changes_between_members_as_percent_of_their_mean_size": 75.0}}}, {"quantity": "heaped less flat, for the whole cluster (positive if flat is lower), in eV", "methods_and_checks": ["Slab DFT in our DFT code, on the lowest flat and heaped clusters that a search with learned potentials and DFT found. Each semilocal method relaxed those, and any hybrid's or VASP's values are single points. A positive binding is a gain. One that breaks or much stretches a bond of the slab counts as reacted, and is used only where no other was found, or where most clusters react. A cluster is heaped if an atom sits on top of others, or stands over 1.2 Å above one and clearly further from the slab, so an upright one counts. Any other is called flat, and can be tilted, puckered or even three-dimensional. Either may be a saddle. This method missed our own marks against measurements. In r²SCAN+rVV10, dimers' binding on metals had a median error of 47% (0.09 eV; always guessing the measured median gives 34%), too strong in 6 of 14, with the right sign in 10 of 11 changes over 0.1 eV. Lone atoms' binding, nearly all on metals, had a median error of 26% (0.53 eV; always guessing the measured median gives 15%), too strong in 21 of 26, with the right sign in 48 of 62 changes over 0.1 eV. Whether the flat cluster of six is the lower gave the observed wetting in 50 of 59 pairs, and wrongly said 'wets' in 9 and 'does not wet' in 0, while guessing that metals alone are wetted gets 50. No nitride, silica or passivated face was among these. The search can miss a form's lowest cluster, and the slab, its mesh or a sheet's cell can be too small. A search of twice the effort from another seed, on 25 random pairs whose surface mostly stays intact, ended over 0.1 eV lower for 8 of 129 structures and as much higher for 1 (by at most 1.2 eV, or 11% of that one's binding against free atoms). It found 6 forms that the first hadn't, and missed 3. With a denser mesh (and a metal one layer thicker) or a wider sheet, the binding per atom of 12 clusters of four against free atoms moved by at most 0.09 eV (2%). Heaped less flat moved by at most 0.11 eV (10% of its mean size), but for one case whose new search missed the lowest heap, by 2.0 eV."], "members": [{"member": "3 atoms", "note": "Its own record lists doubts.", "r²SCAN+rVV10": 0.5, "PBEsol": 0.25, "rev-vdW-DF2": 0.14}, {"member": "4 atoms", "note": "Its own record lists doubts.", "r²SCAN+rVV10": -0.49, "PBEsol": -0.87, "rev-vdW-DF2": -0.94, "HSE06+D3(BJ)": -0.18}, {"member": "5 atoms", "note": "Its own record lists doubts.", "r²SCAN+rVV10": -0.06, "PBEsol": -0.2, "rev-vdW-DF2": 0.08}, {"member": "6 atoms", "note": "Its own record lists doubts.", "r²SCAN+rVV10": 0.2, "PBEsol": 0.16, "rev-vdW-DF2": 0.11, "HSE06+D3(BJ)": -0.1}], "agreement": {"margin": 0.05, "all methods": {"on_each_member's_sign": {"agree": 2, "disagree": 2}, "on_each_pair's_order": {"agree": 4, "disagree": 0, "too_close_to_tell": 2}}, "PBEsol against r²SCAN+rVV10": {"on_each_member's_sign": {"agree": 4, "disagree": 0}, "on_each_pair's_order": {"agree": 6, "disagree": 0}, "mean_difference": -0.203, "mean_absolute_difference_as_percent_of_the_mean_size": 64.8, "mean_absolute_difference_in_changes_between_members_as_percent_of_their_mean_size": 35.0}, "rev-vdW-DF2 against r²SCAN+rVV10": {"on_each_member's_sign": {"agree": 3, "disagree": 1}, "on_each_pair's_order": {"agree": 4, "disagree": 0, "too_close_to_tell": 2}, "mean_difference": -0.19, "mean_absolute_difference_as_percent_of_the_mean_size": 83.2, "mean_absolute_difference_in_changes_between_members_as_percent_of_their_mean_size": 63.2}, "HSE06+D3(BJ) against r²SCAN+rVV10": {"on_each_member's_sign": {"agree": 1, "disagree": 1}, "on_each_pair's_order": {"agree": 1, "disagree": 0}, "mean_difference": 0.005, "mean_absolute_difference_as_percent_of_the_mean_size": 88.4, "mean_absolute_difference_in_changes_between_members_as_percent_of_their_mean_size": 88.4}}}]}